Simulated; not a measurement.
{"formula": "Sr4Pt2Ag", "space_group": "R-3m", "property": "plasma frequency and Fermi velocity", "method": {"name": "r²SCAN", "program": "The DFT code and BoltzTraP2 26.3.1", "known_error": "In our tests on 28 metals, its plasma frequencies missed the measured ones by 13% in the median and were mostly too high, most of all in the magnets Fe and FeSn, at 1.7 and 2.6 times the measured."}, "notes": ["BoltzTraP2 interpolated the bands from 290 irreducible k-points. The sums over the Fermi surface are at 300 K, without spin–orbit coupling. The plasma frequency is Drude's, unscreened. All electrons are taken to have one mean free path λ, which isn't calculated. Correlations that make electrons heavier are left out."], "structure": {"cell": {"a": 5.256, "c": 25.656}, "sites": [["Sr", "6c", 0, 0, 0.1269], ["Sr", "6c", 0, 0, 0.3776], ["Pt", "6c", 0, 0, 0.2506], ["Ag", "3a", 0, 0, 0]], "relaxed_in": "r²SCAN", "starting_structure": "a guess, made by putting other elements into a known structure and scaling its cell"}, "values": {"plasma_frequency_eV": 3.02, "rms_fermi_velocity_1e5_m_per_s": 4.05, "resistivity_times_mean_free_path_1e-16_ohm_m2": 23.8, "lowest_plasma_frequency_eV": 3.01, "highest_plasma_frequency_eV": 3.03, "resistivity_times_mean_free_path_along_best_axis_1e-16_ohm_m2": 22.8, "resistivity_times_mean_free_path_along_worst_axis_1e-16_ohm_m2": 24.3}, "ground_state": {"method": "r²SCAN", "program": "dft", "energy_above_hull_meV_per_atom": 54, "magnetic_order": "none"}, "notes_on_the_results": {"notes": ["The plasma frequency is 3.01 eV in the ab plane and 3.03 along c, with a root mean square of 3.02. On their own k-mesh, these sums have 0.62 states per eV and atom at the Fermi level.", "The resistivity times λ is 24.3 × 10⁻¹⁶ Ω m² in the ab plane and 22.8 along c, with a harmonic mean of 23.8."]}, "run_times": {"this_property": ["r²SCAN single point with band energies (7 atoms, 256 k-points, bands at 48 k-points): 25 s on 4 vCPUs (Intel Xeon).", "r²SCAN single point with band energies, 4 runs (7 atoms, 256 k-points): from 5 s (bands at 132 k-points) to 7 s (bands at 320 k-points) on 16 vCPUs (AMD EPYC), summing to 24 s.", "BoltzTraP2, band interpolation and Boltzmann transport, 3 runs (7 atoms, 4 bands): from 3 s (48 irreducible k-points) to 4 s (290 irreducible k-points) on 4 vCPUs (Intel Xeon), summing to 10 s.", "Together these used 8.7 vCPU-minutes."]}}